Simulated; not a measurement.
{"property": "nucleation of a metal on a surface: a small cluster, flat against heaped", "metal": "Mo", "atoms": 3, "substrate": "Ti(0001)", "series": ["Mo clusters on Ti(0001), by the number of atoms", "Clusters of 3 atoms on Ti(0001), by the metal", "Clusters of 3 Mo atoms, by the substrate"], "slab": "The slab was cut from the bulk crystal, and its lowest 32 atoms are held. Its cell has 64 atoms.", "method": "Plane-wave PAW DFT, with a dipole correction, a 3×3 k-mesh and 0.15 eV of Gaussian smearing, from which the energies are extrapolated to none. PBEsol (cutoff 420 eV) chose the structures. r²SCAN+rVV10 (450 eV) and RPBE (420 eV) relaxed those again wherever they give a value, with no wider search. Each of these has its own lattice constant, with r²SCAN+rVV10's c/a. In the DFT code each final energy had a search for lower electronic states with collinear spins, which doesn't try every magnetic order. There is no spin–orbit, zero-point or thermal term, and no vibrations were calculated. The free atom is in each method's lowest state, which needn't be the real atom's.", "search": "The learned potentials PET-MAD-S v1.6.0 and PET-OMat-S v1.0.0 (with D3) relaxed 200 random, grown and altered starts, and any that split or came within 4.3 Å of its periodic image was dropped. PBEsol at 420 eV on a 2×2 k-mesh shifted off Γ began to relax 9 of their low structures, and went on with 3, of which 2 had the full settings. A potential also chose some of the relaxations' steps, but every structure here ends on DFT's own forces (at most 0.06 eV/Å, or 0.08 in the other relaxed methods).", "definitions": "A cluster is heaped if an atom sits on top of others, or stands over 1.2 Å above one and clearly further from the slab, so an upright one counts. Any other is called flat, and can be tilted, puckered or even three-dimensional. Either may be a saddle. One under which a bond of the slab has parted counts apart, as reacted. Reactions, alloying and defects weren't searched for. But for their difference, the energies are of the lower of flat and heaped, and a positive binding is a gain.", "known_errors": "This method missed our own marks against measurements. In r²SCAN+rVV10, dimers' binding on metals had a median error of 47% (0.09 eV; always guessing the measured median gives 34%), too strong in 6 of 14, with the right sign in 10 of 11 changes over 0.1 eV. Lone atoms' binding, nearly all on metals, had a median error of 26% (0.53 eV; always guessing the measured median gives 15%), too strong in 21 of 26, with the right sign in 48 of 62 changes over 0.1 eV. Whether the flat cluster of six is the lower gave the observed wetting in 50 of 59 pairs, and wrongly said 'wets' in 9 and 'does not wet' in 0, while guessing that metals alone are wetted gets 50. No nitride, silica or passivated face was among these. A search of twice the effort from another seed, on 25 random pairs of this sort, ended over 0.1 eV lower for 8 of 129 structures and as much higher for 1 (by at most 1.2 eV, or 11% of that one's binding against free atoms). It found 6 forms that the first hadn't, and missed 3. With a denser mesh (and a metal one layer thicker) or a wider sheet, the binding per atom of 12 clusters of four against free atoms moved by at most 0.09 eV (2%). Heaped less flat moved by at most 0.11 eV (10% of its mean size), but for one case whose new search missed the lowest heap, by 2.0 eV.", "doubts": ["Some of these results are doubtful; see the notes after them."], "energies_eV": {"binding per atom, against lone adatoms": {"PBEsol": 0.47, "r²SCAN+rVV10": 0.63, "RPBE": 0.51}, "binding of the last atom, against a lone adatom": {"PBEsol": 0.82, "r²SCAN+rVV10": 1.01, "RPBE": 0.75}, "energy per atom over the bulk metal": {"PBEsol": 1.06, "r²SCAN+rVV10": 1.31, "RPBE": 0.95}, "binding per atom, against free atoms": {"PBEsol": 6.06, "r²SCAN+rVV10": 4.68, "RPBE": 4.7}}, "agreement_on_the_sign": {"binding per atom, against lone adatoms": "all 3 methods agree"}, "forms_not_found": {"heaped": "The potentials' search gave no heaped structure, so DFT tried none."}, "reacted_over_the_lowest_intact_in_PBEsol_eV": -0.86, "structures_in_PBEsol": {"surface_cell_ang": [[11.6, 0.0], [5.8, 10.05]], "flat": {"shape": "planar", "raised_atoms": 0, "distances_between_neighbours_ang": [2.35, 2.41, 2.89], "each_atom's_nearest_in_the_slab_ang": ["Ti 2.42, Ti 2.68, Ti 2.73, Ti 2.77", "Ti 2.64, Ti 2.70, Ti 2.90, Ti 2.92", "Ti 2.37, Ti 2.59"], "heights_over_the_clean_slab's_highest_atom_but_H_ang": [1.8, 2.0, 1.78], "largest_move_of_a_slab_atom_but_H_ang": 0.44, "atoms'_Hirshfeld_moments_muB": [0.0, 0.0, 0.0], "moment_of_the_cell_muB": 12.7, "work_function_eV": 4.05, "binding_within_the_cluster_lifted_off_and_frozen_eV": 6.13, "binding_of_that_frozen_cluster_to_the_slab_eV": 12.06, "distance_to_its_periodic_image_ang": 9.2, "atoms_from_its_middle_ang": ["Mo -1.55 0.11 -0.06", "Mo 0.56 1.13 0.14", "Mo 1.00 -1.24 -0.08"], "nearest_slab_atoms_ang": ["Ti 1.39 -2.48 -2.06", "Ti -2.95 0.10 -2.04", "Ti 2.67 0.06 -1.56", "Ti 1.42 2.54 -1.91", "Ti -0.02 0.05 -2.26", "Ti -1.42 2.40 -1.55", "Ti -1.34 -2.25 -1.49"]}, "reacted": {"shape": "planar", "distances_between_neighbours_ang": [2.37, 2.41, 3.07], "each_atom's_nearest_in_the_slab_ang": ["Ti 2.53, Ti 2.86, Ti 2.88", "Ti 2.40, Ti 2.48, Ti 2.49", "Ti 2.54, Ti 2.67, Ti 2.73, Ti 2.73, Ti 2.73, Ti 2.79"], "heights_over_the_clean_slab's_highest_atom_but_H_ang": [1.84, 1.89, -0.07], "slab_bonds_parted": {"Ti–Ti": 6}, "largest_move_of_a_slab_atom_but_H_ang": 2.5, "atoms'_Hirshfeld_moments_muB": [0.0, 0.0, 0.0], "moment_of_the_cell_muB": 11.7, "work_function_eV": 3.96, "distance_to_its_periodic_image_ang": 9.2, "atoms_from_its_middle_ang": ["Mo 0.87 0.60 0.62", "Mo -0.35 -1.48 0.67", "Mo -0.51 0.88 -1.29"], "nearest_slab_atoms_ang": ["Ti 1.05 -1.52 -1.28", "Ti -2.00 0.37 0.71", "Ti -1.87 -1.56 -1.31", "Ti 2.55 0.75 -1.26", "Ti -1.91 1.56 -3.46", "Ti 1.03 3.12 -1.08", "Ti -1.99 3.17 -1.08", "Ti 1.05 1.49 -3.44", "Ti -0.44 -0.94 -3.57", "Ti -3.48 0.74 -1.43", "Ti -0.44 -4.11 -1.11"]}}, "lone_adatom": {"binding_against_the_free_atom_eV": {"PBEsol": 5.6, "r²SCAN+rVV10": 4.05, "RPBE": 4.19}, "in_PBEsol": {"each_atom's_nearest_in_the_slab_ang": ["Ti 2.35, Ti 2.35, Ti 2.37"], "heights_over_the_clean_slab's_highest_atom_but_H_ang": [1.51], "largest_move_of_a_slab_atom_but_H_ang": 0.22, "atoms'_Hirshfeld_moments_muB": [0.0], "moment_of_the_cell_muB": 12.4, "work_function_eV": 4.33}}, "free_atom's_unpaired_electrons": {"PBEsol": 6.0, "r²SCAN+rVV10": 6.0, "RPBE": 6.0}, "bulk_metal_cohesive_energy_eV": {"PBEsol": 7.12, "r²SCAN+rVV10": 5.99, "RPBE": 5.65}, "clean_slab_in_PBEsol": {"work_function_eV": 4.47}, "other_runs": "Those of the lone adatom, the clean slab and the other references are in this pair's record of two atoms, and each smaller cluster's in its own.", "notes_on_the_results": {"doubts": ["Under the lone adatom, the slab's own moment changed by -5 μB in PBEsol.", "Under the flat cluster of 2, the slab's own moment changed by -4 μB in PBEsol.", "With 3 Mo a reacted structure lies lower in PBEsol, so the intact ones that the energies use are only metastable.", "The program questioned the state or energy of the lone adatom in PBEsol (unconfirmed_state), the flat cluster of 2 in PBEsol (unconfirmed_state), the flat cluster in PBEsol (unconfirmed_state) and the clean slab in PBEsol (unconfirmed_state).", "The clean slab is magnetic in PBEsol, r²SCAN+rVV10 and RPBE, which may be an artefact, and the energies there include whatever of that magnetism the metal quenches."]}, "run_times": ["search for a cluster's structures on the learned potential PET-MAD-S v1.6.0 (67 atoms): 472 s on 8 vCPUs (AMD EPYC).", "search for a cluster's structures on the learned potential PET-OMat-S v1.0.0 (67 atoms): 213 s on 8 vCPUs (Intel Xeon).", "PBEsol points of a first look at a cluster (first steps chosen on PET-MAD-S v1.6.0, corrected to them), in the DFT code, 3 runs (67 atoms): 394 to 553 s each on 8 vCPUs (AMD EPYC).", "PBEsol points of a first look at a cluster (first steps chosen on PET-OMat-S v1.0.0, corrected to them), in the DFT code, 6 runs (67 atoms): 400 to 642 s each on 8 vCPUs (AMD EPYC, Intel Xeon).", "PBEsol points that relax a cluster (first steps chosen on PET-OMat-S v1.0.0, corrected to them), in the DFT code, 2 runs (67 atoms): 202 to 256 s each on 8 vCPUs (AMD EPYC).", "PBEsol points that relax a cluster, with the search for lower states (first steps chosen on PET-MAD-S v1.6.0, corrected to them), in the DFT code (67 atoms): 4,120 s on 16 vCPUs (Intel Xeon).", "PBEsol points that relax a cluster, with the search for lower states (first steps chosen on PET-OMat-S v1.0.0, corrected to them), in the DFT code (67 atoms): 1,698 s on 16 vCPUs (Intel Xeon).", "r²SCAN+rVV10 points that relax a cluster, with the search for lower states (first steps chosen on PET-MAD-S v1.6.0, corrected to them), in the DFT code (67 atoms): 1,798 s on 16 vCPUs (Intel Xeon).", "RPBE points that relax a cluster, with the search for lower states (first steps chosen on PET-MAD-S v1.6.0, corrected to them), in the DFT code (67 atoms): 690 s on 16 vCPUs (Intel Xeon).", "PBEsol single points of a cluster lifted off its slab, with the search for lower states, in the DFT code (3 atoms): 64 s on 8 vCPUs (AMD EPYC)."]}